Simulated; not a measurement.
{"series": "Adsorption of SiMe3(NHSiMe3) on bare oxides", "what_changes": "the oxide", "about": "These values are gathered from the members' own records, and the series may have further members that aren't given here. A pair of members is compared in the methods that have both. The methods disagree on it if two put it in opposite orders, each by more than any stated margin, and it's otherwise too close to tell if one is within that margin. Signs are counted likewise. A percentage is null where the mean size is within the margin. Agreement between methods doesn't show that they're right.", "quantities": [{"quantity": "adsorption energy, in eV", "methods_and_checks": ["Plane-wave PAW DFT, with one adsorbate in a periodic slab's cell. A learned potential proposed the poses, r²SCAN+rVV10 relaxed the best, and the other functionals took its lowest structure, which they relaxed again on metals and left as it was elsewhere, so another form may be lower in them. Each value is for the lowest structure found in which the adsorbate stays whole, counted from the clean slab and the free adsorbate, and is negative for binding. A member that reacted in every start, or in effect in its lowest structure, is missing. Reactions weren't searched for and no barrier was calculated, so a member with no remark on a lower product may be only metastable too. Members can also differ in their cell, as each one's coverage shows, and unlike surfaces in their slab's thickness and in how fully they're ended."], "members": [{"member": "bare MgO(100)", "note": "0.7 per nm²; no bond to the surface; its class is unchecked against measurements", "r²SCAN+rVV10": -0.73, "rev-vdW-DF2": -0.55, "RPBE-D3": -1.04, "HSE06-D3": -1.1, "ωB97M-V": -0.78}, {"member": "bare α-Al₂O₃(0001)", "note": "0.7 per nm²; N bonded to the surface's Al at 2.04 Å; its class is unchecked against measurements", "r²SCAN+rVV10": -1.92, "rev-vdW-DF2": -1.72, "RPBE-D3": -1.9, "HSE06-D3": -2.22, "ωB97M-V": -2.01}, {"member": "bare α-quartz SiO₂(0001), closed by siloxane bridges", "note": "0.7 per nm²; no bond to the surface; its class is unchecked against measurements", "r²SCAN+rVV10": -0.5, "rev-vdW-DF2": -0.46, "RPBE-D3": -0.56, "HSE06-D3": -0.68, "ωB97M-V": -0.57}, {"member": "bare anatase TiO₂(101)", "note": "0.5 per nm²; N bonded to the surface's Ti at 2.44 Å; its class is unchecked against measurements", "r²SCAN+rVV10": -1.1, "rev-vdW-DF2": -0.83, "RPBE-D3": -1.09, "HSE06-D3": -1.32, "ωB97M-V": -1.19}, {"member": "bare wurtzite ZnO(10-10)", "note": "0.5 per nm²; N bonded to the surface's Zn at 2.13 Å, hydrogen-bonded; the search also met a lower product of a reaction, at -2.61 eV in r²SCAN+rVV10; its class is unchecked against measurements", "r²SCAN+rVV10": -1.74, "rev-vdW-DF2": -1.41, "RPBE-D3": -1.73, "HSE06-D3": -1.81, "ωB97M-V": -1.72}, {"member": "bare bixbyite Y₂O₃(111)", "note": "0.5 per nm²; N bonded to the surface's Y at 2.88 Å, hydrogen-bonded; its class is unchecked against measurements", "r²SCAN+rVV10": -1.58, "rev-vdW-DF2": -1.32, "RPBE-D3": -1.41, "HSE06-D3": -1.88, "ωB97M-V": -1.65}, {"member": "bare monoclinic ZrO₂(-111)", "note": "0.8 per nm²; N bonded to the surface's Zr at 2.63 Å, hydrogen-bonded; the search also met a lower product of a reaction, at -2.11 eV in r²SCAN+rVV10; its class is unchecked against measurements", "r²SCAN+rVV10": -1.38, "rev-vdW-DF2": -1.1, "RPBE-D3": -1.19, "HSE06-D3": -1.66, "ωB97M-V": -1.54}, {"member": "bare α-MoO₃(010)", "note": "0.8 per nm²; no bond to the surface; its class is unchecked against measurements; its own record has a doubt", "r²SCAN+rVV10": -0.54, "rev-vdW-DF2": -0.49, "RPBE-D3": -0.55, "HSE06-D3": -0.56}, {"member": "bare bixbyite In₂O₃(111)", "note": "0.6 per nm²; hydrogen-bonded; the search also met a lower product of a reaction, at -2.12 eV in r²SCAN+rVV10; that product may have a partly filled band, so its energy may depend more than usual on the coverage; its class is unchecked against measurements; its own record has a doubt", "r²SCAN+rVV10": -1.39, "rev-vdW-DF2": -1.02, "RPBE-D3": -1.04, "HSE06-D3": -1.52, "ωB97M-V": -1.44}, {"member": "bare rutile SnO₂(110)", "note": "0.8 per nm²; N bonded to the surface's Sn at 2.38 Å, hydrogen-bonded; the search also met a lower product of a reaction, at -3.06 eV in r²SCAN+rVV10; that product may have a partly filled band, so its energy may depend more than usual on the coverage; its class is unchecked against measurements; its own record has a doubt", "r²SCAN+rVV10": -2.26, "rev-vdW-DF2": -1.77, "RPBE-D3": -1.59, "HSE06-D3": -2.42, "ωB97M-V": -2.45}, {"member": "bare hexagonal La₂O₃(0001)", "note": "0.8 per nm²; N bonded to the surface's La at 3.15 Å; its class is unchecked against measurements", "r²SCAN+rVV10": -0.87, "rev-vdW-DF2": -0.66, "RPBE-D3": -0.75, "HSE06-D3": -1.22, "ωB97M-V": -0.95}, {"member": "bare monoclinic HfO₂(-111)", "note": "0.8 per nm²; N bonded to the surface's Hf at 2.51 Å; the search also met a lower product of a reaction, at -2.40 eV in r²SCAN+rVV10; its class is unchecked against measurements", "r²SCAN+rVV10": -1.5, "rev-vdW-DF2": -1.13, "RPBE-D3": -1.2, "HSE06-D3": -1.71, "ωB97M-V": -1.65}, {"member": "bare monoclinic WO₃(001)", "note": "0.9 per nm²; H partly bonded to the surface's W at 2.60 Å, hydrogen-bonded; the search also met a lower product of a reaction, at -1.48 eV in r²SCAN+rVV10; that product may have a partly filled band, so its energy may depend more than usual on the coverage; its class is unchecked against measurements; its own record has a doubt", "r²SCAN+rVV10": -1.04, "rev-vdW-DF2": -0.81, "RPBE-D3": -1.02, "HSE06-D3": -1.19}], "agreement": {"margin": 0.05, "all methods": {"on_each_member's_sign": {"agree": 13, "disagree": 0}, "on_each_pair's_order": {"agree": 63, "disagree": 4, "too_close_to_tell": 11}}, "rev-vdW-DF2 against r²SCAN+rVV10": {"on_each_member's_sign": {"agree": 13, "disagree": 0}, "on_each_pair's_order": {"agree": 73, "disagree": 0, "too_close_to_tell": 5}, "mean_difference": 0.252, "mean_absolute_difference_as_percent_of_the_mean_size": 19.8, "mean_absolute_difference_in_changes_between_members_as_percent_of_their_mean_size": 22.7}, "RPBE-D3 against r²SCAN+rVV10": {"on_each_member's_sign": {"agree": 13, "disagree": 0}, "on_each_pair's_order": {"agree": 67, "disagree": 3, "too_close_to_tell": 8}, "mean_difference": 0.114, "mean_absolute_difference_as_percent_of_the_mean_size": 13.5, "mean_absolute_difference_in_changes_between_members_as_percent_of_their_mean_size": 40.8}, "HSE06-D3 against r²SCAN+rVV10": {"on_each_member's_sign": {"agree": 13, "disagree": 0}, "on_each_pair's_order": {"agree": 73, "disagree": 1, "too_close_to_tell": 4}, "mean_difference": -0.211, "mean_absolute_difference_as_percent_of_the_mean_size": 16.6, "mean_absolute_difference_in_changes_between_members_as_percent_of_their_mean_size": 19.8}, "ωB97M-V against r²SCAN+rVV10": {"on_each_member's_sign": {"agree": 11, "disagree": 0}, "on_each_pair's_order": {"agree": 53, "disagree": 0, "too_close_to_tell": 2}, "mean_difference": -0.0891, "mean_absolute_difference_as_percent_of_the_mean_size": 6.8, "mean_absolute_difference_in_changes_between_members_as_percent_of_their_mean_size": 10.7}}}]}